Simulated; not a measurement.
{"formula": "LaNiB4", "space_group": "I4/mmm", "property": "Bader charges", "method": {"name": "r²SCAN, with Bader's analysis of the density", "program": "our DFT code", "known_error": "In our tests on over 100 crystals, our DFT code's and VASP's mean charges of an element differed by 0.01 e in the median, and by about 0.3 e at most, in perchlorates, where our DFT code's match a calculation with all the electrons."}, "notes": ["Sites are numbered by element in the order of the structure's list, and are given only where an element's atoms differ by 0.05 e or more.", "A Bader charge is not an oxidation state: in a salt it's usually smaller, and in an alloy it also counts how the atoms share the space.", "Our own script averages the atoms' charges, and gives any maximum of the density on a bond between two like atoms of a non-metal or metalloid to those atoms.", "Electrons between the atoms, as in an electride, count as an atom's unless the density has a maximum there."], "structure": {"cell": {"a": 7.763, "c": 8.707}, "sites": [["La", "4d", 0, 0.5, 0.25], ["La", "4e", 0, 0, 0.2937], ["Ni", "8i", 0.2264, 0, 0], ["B", "16l", 0.2223, 0.3864, 0], ["B", "16m", 0.2356, 0.2356, 0.1503]], "relaxed_in": "r²SCAN", "starting_structure": "a guess, made by putting other elements into another crystal's structure, and relaxing or resizing it with learned potentials"}, "values": {"mean_charges_e": {"La": 1.66, "Ni": -0.06, "B": -0.4}, "charges_of_unlike_sites_e": {"B1": -0.33, "B2": -0.47}, "mean_basin_volumes_Å3": {"La": 18.0, "Ni": 11.8, "B": 8.9}}, "ground_state": {"method": "r²SCAN", "program": "our DFT code", "energy_above_hull_meV_per_atom": 28, "magnetic_order": "none"}, "run_times": {"this_property": ["Our DFT code, r²SCAN single point with Bader charges (24 atoms, 7×7×7 k-mesh): 18 s on 16 vCPUs (AMD EPYC)."]}}